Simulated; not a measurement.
{"property": "segregation of a dopant, solute or vacancy to a planar fault", "host": "Ag", "host_structure": "fcc", "fault": "intrinsic stacking fault on (1 1 1)", "guest": "interstitial H", "series": ["Interstitials at the intrinsic stacking fault on (1 1 1) in fcc Ag"], "definition": "A segregation energy is that of the cell with the guest at a site, less that with it at the reference, 11.9 Å from the fault's middle. A negative one means that the fault binds the guest.", "method": "r²SCAN in VASP 6.6.1, with plane waves and PAW, in a fixed periodic cell of 132 sites, in which the faults lie 26 Å apart and the guest 10.1 Å from its images. The learned potential PET-MAD, which knows no charge, relaxed 11 starts, in the empty spheres near the fault and far from it. r²SCAN relaxed every atom from 6 starts, among them the potential's lowest forms, with no shake to break a start's symmetry. It took the PAW files Ag and H, and our own optimiser moved the atoms. Any Bader charges are critic2's, on VASP's grid, and any moments are within the PAW spheres. The plane waves had a cutoff of 350 eV, with Gaussian smearing of 0.2 eV, and energies are taken to zero width. It was relaxed on 4×4×1 k-points, and its energy is on 6×6×2. Each final structure was run with and without spin, on the coarser mesh, and the lower state kept. PBEsol and RPBE repeated the main sites as single points on r²SCAN's structures, at 350 and 350 eV. The structures were scaled by 0.987 for PBEsol and 1.026 for RPBE, which brings the pure host to that functional's own volume. There is no spin–orbit coupling, and no vibration or temperature. Neighbours are listed out to 3.54 Å, or to 1.22 times the nearest one's distance if that is more. The clean fault's and the perfect crystal's values are from smaller cells, with their own meshes and cutoffs.", "known_errors": "These segregation energies haven't been checked against measurements. Wider or longer cells, or denser k-meshes, moved the energies of ten substitutional solutes in nonmagnetic elemental metals by 0.005 eV (5%) on average, and at most by 0.02. Larger cells weren't tried in compounds. A search with three times the starts and no symmetry changed one of 13 cases drawn at random, none of them an interstitial, by over 0.01 eV. That was Ni in TiN, by 0.06, which can leave its site in several directions. A metal's expansion is an estimate, corrected by the finer mesh's stress and a guessed stiffness, and can differ by 0.05 Å from its relaxed structure's. Any checks and tests that are quoted were made in another program, our DFT code, on like cells. On six nonmagnetic solutes in metals, the two programs' segregation energies differed on average by 0.005 eV (6%) in r²SCAN, and 0.006 (9%) in PBEsol and RPBE.", "segregation_energy_on_the_lowest_site_found_in_the_fault's_own_layers_eV": {"r2SCAN": -0.017, "PBEsol": -0.027, "RPBE": -0.01}, "agreement": "A method is within 0.01 of zero, so the sign is unsure. They span 0.017, or 94% of their mean size.", "sites": [{"height_ang": -0.03, "segregation_energy_eV": {"r2SCAN": -0.017, "PBEsol": -0.027, "RPBE": -0.01}, "r2SCAN": {"neighbours_ang": "3 Ag at 2.077, 3 Ag at 2.117", "bader_charge_e": -0.2, "segregation_on_the_coarser_mesh_eV": -0.007}}, {"height_ang": 0.57, "segregation_energy_eV": {"r2SCAN": 0.062}, "r2SCAN": {"neighbours_ang": "1 Ag at 1.869, 3 Ag at 1.878, 1 Ag at 3.016, 6 Ag at 3.415, 3 Ag at 3.422", "bader_charge_e": -0.2, "segregation_on_the_coarser_mesh_eV": 0.052}}, {"height_ang": 2.36, "segregation_energy_eV": {"r2SCAN": -0.011}, "r2SCAN": {"neighbours_ang": "3 Ag at 2.084, 3 Ag at 2.106", "bader_charge_e": -0.2, "segregation_on_the_coarser_mesh_eV": -0.012}}, {"height_ang": 4.75, "segregation_energy_eV": {"r2SCAN": 0.0}, "r2SCAN": {"neighbours_ang": "3 Ag at 2.090, 3 Ag at 2.098", "bader_charge_e": -0.2, "segregation_on_the_coarser_mesh_eV": -0.002}}, {"height_ang": -11.88, "role": "the reference", "stands_at_eV": 0.0, "r2SCAN": {"neighbours_ang": "3 Ag at 2.084, 3 Ag at 2.104", "bader_charge_e": -0.2}}, {"height_ang": -12.45, "segregation_energy_eV": {"r2SCAN": 0.064}, "r2SCAN": {"neighbours_ang": "4 Ag at 1.875, 9 Ag at 3.418, 3 Ag at 3.436", "bader_charge_e": -0.2, "segregation_on_the_coarser_mesh_eV": 0.066}}], "relaxation_volume_at_the_reference_from_the_cell's_pressure_r2SCAN_ang3": 3.2, "clean_fault_r2SCAN": {"energy_mJ_per_m2": 19.3, "expansion_along_the_normal_ang": 0.02, "volume_for_each_site_ang3": 17.33}, "perfect_crystal_r2SCAN": {"space_group": "Fm-3m (225)", "unstrained_cell_to_which_the_indices_refer": {"a_ang": 4.106, "b_ang": 4.106, "c_ang": 4.106, "alpha": 90.0, "beta": 90.0, "gamma": 90.0}, "bulk_modulus_at_fixed_shape_and_sites_GPa": 103}, "structures_r2SCAN": {"about": "The atoms are those nearest the guest, in Å from it, with z along the fault's normal.", "cell_ang": [[8.711, -5.029, 0.0], [0.0, 10.058, 0.0], [0.0, 0.0, 26.105]], "at_a_height_of_-0.03_ang": ["H 0.000 0.000 0.000", "Ag 0.000 -1.711 -1.178", "Ag 1.482 0.855 -1.178", "Ag -1.482 0.855 -1.178", "Ag 1.480 -0.855 1.249", "Ag -1.480 -0.855 1.249", "Ag 0.000 1.709 1.249", "Ag 2.918 -1.685 -1.163", "Ag 0.000 3.369 -1.163", "Ag -2.918 -1.685 -1.163", "Ag 2.918 1.684 1.235", "Ag 0.000 -3.369 1.235", "Ag -2.918 1.684 1.235", "Ag 1.454 -0.839 -3.543", "Ag -1.454 -0.839 -3.543", "Ag 0.000 1.679 -3.543", "Ag 0.000 -1.678 3.611", "Ag 1.453 0.839 3.611", "Ag -1.453 0.839 3.611", "Ag 4.354 0.832 -1.155", "Ag -2.898 3.355 -1.155", "Ag -1.457 -4.187 -1.155", "Ag 1.457 -4.187 -1.155", "Ag 2.898 3.355 -1.155", "Ag -4.354 0.832 -1.155", "Ag 4.354 -0.832 1.227", "Ag -2.898 -3.355 1.227", "Ag -1.456 4.187 1.227", "Ag 1.456 4.187 1.227", "Ag 2.898 -3.355 1.227"], "at_the_reference": ["H 0.000 0.000 0.000", "Ag -1.479 -0.854 -1.194", "Ag 0.000 1.708 -1.194", "Ag 1.479 -0.854 -1.194", "Ag 1.479 0.854 1.228", "Ag 0.000 -1.708 1.228", "Ag -1.479 0.854 1.228", "Ag 0.000 0.000 -3.564", "Ag 2.918 1.685 -1.176", "Ag 0.000 -3.369 -1.176", "Ag -2.918 1.685 -1.176", "Ag -2.917 -1.684 1.211", "Ag 2.917 -1.684 1.211", "Ag 0.000 3.368 1.211", "Ag 0.000 0.000 3.596", "Ag 1.454 2.513 -3.547", "Ag 2.903 0.003 -3.547", "Ag -1.449 -2.516 -3.547", "Ag 1.449 -2.516 -3.547", "Ag -2.903 0.003 -3.547", "Ag -1.454 2.513 -3.547", "Ag 4.354 -0.833 -1.170", "Ag -2.898 -3.355 -1.170", "Ag -1.456 4.187 -1.170", "Ag 1.456 4.187 -1.170", "Ag 2.898 -3.355 -1.170", "Ag -4.354 -0.833 -1.170", "Ag 2.899 3.355 1.205", "Ag 4.355 0.833 1.205", "Ag -1.456 -4.188 1.205"]}, "run_times": ["r²SCAN relaxation of the perfect crystal, in VASP (1 atoms): 360 s on 16 vCPUs (AMD EPYC).", "r²SCAN relaxation of a fault, with single points of it and of the perfect crystal, in VASP (11 atoms): 1,872 s on 32 vCPUs (AMD EPYC).", "a search of a guest's sites and forms on the learned potential PET-MAD (132 atoms): 29 s on 16 vCPUs (Intel Xeon).", "r²SCAN runs of the wide cell without a guest, in VASP, 2 runs (132 atoms): 3,789 to 11,358 s each on 32 vCPUs (AMD EPYC, Intel Xeon).", "r²SCAN relaxation and single point of a guest at one site, in VASP, 6 runs (133 atoms): 4,591 to 8,003 s each on 32 vCPUs (AMD EPYC, Intel Xeon).", "PBEsol search for the perfect crystal's volume, in VASP (1 atoms): 79 s on 16 vCPUs (AMD EPYC).", "PBEsol single points on r²SCAN's structures, in VASP, 2 runs (133 atoms): 2,591 to 3,102 s each on 32 vCPUs (AMD EPYC).", "RPBE search for the perfect crystal's volume, in VASP (1 atoms): 108 s on 16 vCPUs (AMD EPYC).", "RPBE single points on r²SCAN's structures, in VASP, 2 runs (133 atoms): 3,092 to 3,546 s each on 32 vCPUs (AMD EPYC)."]}